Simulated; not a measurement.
{"material": "Fm-3m Pt(100) on Fm-3m RbI(100)", "family": "metals on semiconductors and insulators", "design": {"substrate": "RbI", "film": "Pt", "fit": 1}, "method": "One abrupt interface between two stoichiometric slabs in vacuum, at 0 K, with the film strained to the substrate. Indices are on the axes of each space group's standard setting. Each crystal was relaxed beforehand in r²SCAN+rVV10 in VASP. The learned potential PET-MAD ranked its faces and endings, and with D3 chose the arrangement, and but for magnetic metals and some other magnets set the film's thinning and inner displacements and each slab's far face, which DFT holds as they are. r²SCAN+rVV10 in our DFT code (PAW, 480 eV, dipole correction) relaxed up to 6 Å on each side of the interface, and the same atoms of each slab alone, for up to three pairs of endings. The values are those of the pair with the highest work of separation less the cost of its two cuts, which is the potential's less what the bare slabs gain in DFT. Band edges are those of the unstrained bulk crystals in HSE06, plus any spin–orbit shift from r²SCAN in VASP, lined up by the atoms' potentials in each slab's middle, and followed to the interface along any field there.", "check_against_measurements": {"summary": "The barriers were compared with published measurements on 249 pairs, whatever face was measured and with a pair's two barriers related by its measured gap, and were 0.45 eV off for electrons and 0.53 for holes (root mean square), with the largest misses on wide gaps. Their differences between two substrates under one metal beat predicting none, though for electrons only narrowly without the gaps of over 5 eV, but those between two metals on one substrate didn't: they were 0.44 eV off against 0.38, though 70% of those measured at 0.2 eV or more had the right sign. The works were compared with those of 62 pairs, mostly from liquid drops on ceramics or glass and then raised by 28% (the median by which the solid metals' calculated surface energies exceed their liquids' measured surface tensions), and were 0.76 J/m² too high on average, most of all on nitrides, SiC and diamond, and their differences were worse than predicting none (1.04 against 0.54 J/m²). The dipole is unchecked. Where two metals' barriers were calculated to differ by 0.65 eV or more, the measured difference was typically a third of that, so a ranking of metals is the calculation's, and may not hold in real contacts. The 25 electron barriers that were calculated at 0.6 eV or less, with 1.5 eV or more for holes, were 0.5 eV too low on average. About a fifth of the library was added after this comparison: most of its magnets, ordered alloys and semimetals, every crystal of over 24 atoms, and those with Pr, Nd or a noble gas. Eleven electron barriers with those metals, seven of them Cr's, were then 0.77 eV off, or 0.43 without Cr on BN, which was 2.2 eV too low. Three more were stopped unfinished.", "properties": {"electron barrier": {"bar": "missed, with an error in a change of substrate of 0.63 eV, against a bar of 0.40 and 1.31 for predicting no change", "least_change_taken_as_resolved": "0.65 eV"}, "hole barrier": {"bar": "missed, with an error in a change of substrate of 0.80 eV, against a bar of 0.40 and 1.71 for predicting no change", "least_change_taken_as_resolved": "0.8 eV"}}, "failed": {"a barrier's change between two metals on one substrate": "an error of 0.44 eV, against a bar of 0.40 and 0.38 for predicting no change", "work of separation": "an error in a change of 1.04 J/m², against a bar of 0.45 and 0.54 for predicting no change"}}, "known_limit": "Against measurements of liquid metals on crystals with a gap, this method's works of separation did worse than predicting no change. They are those of ideal, clean faces, and can be many times the measured ones, above all on diamond, SiC and nitrides. Our DFT code often warns that a k-mesh, which is shifted off Γ, lacks the crystal's symmetry. For 107 bulk crystals with that warning, the HSE06 gaps were within 0.1 eV of VASP's. Its effect on the slabs is untested.", "warnings": ["Nothing tests how far the two crystals would react in time, or whether this interface could be grown. Other faces, endings or oxygen contents can give very different values."], "substrate": {"formula": "RbI", "space_group": "Fm-3m", "lattice_lengths_A": [7.315, 7.315, 7.315], "face": "(100)", "cells_in_the_ending": 1, "outer_planes_before_relaxing": "RbI, RbI at 3.7 Å", "on_the_relaxed_bare_face": "each element's outermost atom lies at a depth of 0.0 Å for I and 0.0 Å for Rb", "hse06_gap_eV": 4.61, "r2scan_rvv10_gap_without_spin_orbit_coupling_eV": 4.42, "spin_orbit_coupling_included": true, "bare_ionisation_energy_eV": 5.89, "bare_electron_affinity_eV": 1.28}, "film": {"formula": "Pt", "space_group": "Fm-3m", "lattice_lengths_A": [3.935, 3.935, 3.935], "face": "(100)", "cells_in_the_ending": 1, "outer_planes_before_relaxing": "Pt, Pt at 2.0 Å", "note": "The lattice lengths are the unstrained crystal's, and the bare levels the strained film's.", "bare_work_function_eV": 5.8}, "fit": "17 cells of Pt(100) on 5 of RbI(100), with [053] along [01-3], in 133.8 Å² and 152 atoms; the film is strained by +0.8% and +0.8% in the plane and −1.3% along its normal", "values": {"electron_barrier_eV": 1.76, "hole_barrier_eV": 2.85, "work_of_separation_J_per_m2": 0.78, "shortest_distance_across_A": 2.7, "interface_dipole_eV": 2.76}, "standard_errors": {}, "definitions": {"electron_barrier_eV": "The substrate's conduction edge less the Fermi level.", "hole_barrier_eV": "The Fermi level less the substrate's valence edge.", "work_of_separation_J_per_m2": "The energy to part the interface into two relaxed slabs, with the film still strained.", "shortest_distance_across_A": "The shortest distance between an atom of the substrate and one of the film.", "interface_dipole_eV": "How far joining raises the film's levels against the substrate's, from where a common vacuum level puts them."}, "search": ["the learned potential PET-MAD, with D3's dispersion, relaxed 32 placings, and has a work of separation of 0.76 J/m² for this one", "RbI ends, before relaxing and in one cell of its face, in RbI, RbI at 3.7 Å"], "other_endings": [], "bonding": "shortest distance across 2.70 Å (Pt–I, the film's atom first); contacts within 1.17 times their covalent radii and 0.7 Å of both atoms' shortest: Pt–I 5.2 per nm² at 2.70–2.93 Å, Pt–Rb 8.2 per nm² at 3.12–3.63 Å", "structure": {"cell_A": [[5.173, 10.345, 0.0], [-10.345, 5.173, 0.0], [0.0, 0.0, 40.32]], "symbols": "Rb I Rb I Rb I Rb I Rb I Rb I Rb I Rb I Rb I Rb I Rb I Rb I Rb I Rb I Rb I Rb I Rb I Rb I Rb I Rb I Rb I Rb I Rb I Rb I Rb I Pt Pt Pt Pt Pt Pt Pt Pt Pt Pt Pt Pt Pt Pt Pt Pt Pt Pt Pt Pt Pt Pt Pt Pt Pt Pt Pt Pt Pt Pt Pt Pt Pt Pt Pt Pt Pt Pt Pt Pt Pt Pt Pt Pt Pt Pt Pt Pt Pt Pt Pt Pt Pt Pt Pt Pt Pt Pt Pt Pt Pt Pt Pt Pt Pt Pt Pt Pt Pt Pt Pt Pt Pt Pt Pt Pt Pt Pt Pt Pt Pt Pt Pt Pt Pt Pt Pt Pt Pt Pt Pt Pt Pt Pt Pt Pt Pt Pt Pt Pt Pt Pt", "substrate_atoms": 50, "positions_from_the_learned_potential_A": [[-5.17, 5.18, 6.67], [-2.59, 7.76, 6.65], [-2.58, 7.77, 10.31], [-0.0, 5.17, 10.32], [-5.17, 5.17, 13.98], [-2.59, 7.76, 13.98], [-2.58, 7.76, 17.63], [-5.17, 5.17, 17.62], [-5.15, 5.31, 21.19], [-2.48, 7.78, 21.52], [-5.17, 10.35, 6.67], [-2.59, 12.94, 6.65], [-2.58, 12.94, 10.31], [-0.0, 10.35, 10.32], [-5.17, 10.35, 13.98], [-2.59, 12.93, 13.98], [-2.58, 12.94, 17.65], [-5.16, 10.36, 17.64], [-5.3, 10.36, 21.24], [-2.49, 12.82, 21.64], [0.0, 0.0, 6.67], [-7.76, 7.76, 6.65], [-7.75, 7.77, 10.31], [-5.18, 5.17, 10.32], [0.0, 0.0, 13.98], [-7.76, 7.76, 13.98], [-7.75, 7.77, 17.58], [-0.0, 0.01, 17.63], [-10.21, 5.15, 21.22], [-7.77, 7.77, 21.23], [0.0, 5.18, 6.67], [2.59, 7.76, 6.65], [2.6, 7.77, 10.31], [-5.18, 10.35, 10.32], [0.0, 5.17, 13.98], [2.59, 7.76, 13.98], [2.59, 7.77, 17.65], [0.0, 5.19, 17.63], [-0.02, 5.07, 21.23], [2.54, 7.95, 21.63], [0.0, 10.35, 6.67], [-2.59, 2.59, 6.65], [-2.58, 2.6, 10.31], [5.17, 10.35, 10.32], [0.0, 10.35, 13.98], [-2.59, 2.59, 13.98], [-2.58, 2.59, 17.64], [0.0, 10.36, 17.58], [-0.03, 10.34, 21.12], [-2.75, 2.55, 21.66], [-3.94, 5.62, 33.67], [-5.01, 7.29, 31.78], [-3.94, 5.61, 29.85], [-5.0, 7.28, 27.91], [-3.91, 5.59, 25.96], [-5.01, 7.29, 24.13], [-1.2, 5.01, 33.67], [-2.27, 6.68, 31.78], [-1.21, 5.01, 29.85], [-2.27, 6.69, 27.91], [-1.25, 5.04, 25.96], [-2.23, 6.64, 23.96], [1.54, 4.4, 33.67], [0.47, 6.07, 31.78], [1.53, 4.4, 29.85], [0.46, 6.08, 27.92], [1.54, 4.38, 26.01], [0.51, 6.06, 24.18], [-6.07, 8.96, 33.67], [-7.14, 10.64, 31.78], [-6.07, 8.96, 29.85], [-7.13, 10.65, 27.92], [-6.09, 8.95, 26.01], [-7.12, 10.63, 24.14], [-4.55, 2.88, 33.67], [-5.62, 4.55, 31.78], [-4.55, 2.88, 29.85], [-5.62, 4.54, 27.93], [-4.56, 2.84, 25.96], [-5.66, 4.56, 24.19], [-1.81, 2.27, 33.67], [-2.88, 3.94, 31.78], [-1.81, 2.27, 29.85], [-2.89, 3.94, 27.91], [-1.85, 2.29, 25.99], [-2.9, 4.0, 23.99], [-9.42, 6.83, 33.67], [-0.14, 3.33, 31.78], [-9.42, 6.83, 29.85], [-0.15, 3.34, 27.92], [-9.41, 6.84, 26.01], [-0.13, 3.34, 24.15], [-6.68, 6.23, 33.67], [-7.75, 7.9, 31.78], [-6.68, 6.22, 29.85], [-7.75, 7.9, 27.93], [-6.69, 6.24, 26.01], [-7.74, 7.92, 23.95], [0.01, 10.48, 33.67], [-1.05, 12.16, 31.78], [0.01, 10.48, 29.85], [-1.05, 12.14, 27.91], [0.03, 10.49, 25.86], [-1.01, 12.18, 23.97], [2.75, 9.88, 33.67], [1.69, 11.55, 31.78], [2.75, 9.87, 29.85], [1.67, 11.55, 27.91], [2.72, 9.88, 25.96], [1.71, 11.49, 23.96], [-4.85, 14.44, 33.67], [-0.75, 0.59, 31.78], [-4.86, 14.44, 29.85], [-0.76, 0.59, 27.92], [-4.89, 14.41, 25.96], [-0.73, 0.64, 24.18], [-2.12, 13.83, 33.67], [-8.35, 5.16, 31.78], [-2.12, 13.83, 29.85], [-8.37, 5.15, 27.92], [-2.13, 13.8, 26.0], [-8.36, 5.17, 24.15], [-0.59, 7.75, 33.67], [-1.66, 9.42, 31.78], [-0.6, 7.74, 29.85], [-1.64, 9.42, 27.91], [-0.59, 7.78, 25.97], [-1.69, 9.44, 24.02], [2.14, 7.14, 33.67], [1.08, 8.81, 31.78], [2.14, 7.14, 29.85], [1.07, 8.83, 27.91], [2.16, 7.17, 26.0], [1.04, 8.78, 23.99], [-5.46, 11.7, 33.67], [3.82, 8.2, 31.78], [-5.47, 11.7, 29.85], [3.81, 8.21, 27.92], [-5.44, 11.74, 25.97], [3.87, 8.24, 23.98], [-2.72, 11.09, 33.67], [-3.79, 12.77, 31.78], [-2.73, 11.09, 29.85], [-3.79, 12.76, 27.91], [-2.68, 11.09, 25.97], [-3.84, 12.74, 23.99], [-3.33, 8.36, 33.67], [-4.4, 10.03, 31.78], [-3.34, 8.35, 29.85], [-4.39, 10.03, 27.92], [-3.31, 8.33, 26.0], [-4.39, 9.99, 24.2]], "relaxed_positions_A": [[-5.17, 5.18, 6.67], [-2.59, 7.76, 6.65], [-2.58, 7.77, 10.31], [-0.0, 5.17, 10.32], [-5.17, 5.17, 13.98], [-2.59, 7.76, 13.98], [-2.58, 7.74, 17.64], [-5.18, 5.15, 17.57], [-5.23, 5.25, 21.16], [-2.55, 7.58, 21.33], [-5.17, 10.35, 6.67], [-2.59, 12.94, 6.65], [-2.58, 12.94, 10.31], [-0.0, 10.35, 10.32], [-5.17, 10.35, 13.98], [-2.59, 12.93, 13.98], [-2.58, 12.92, 17.68], [-5.15, 10.35, 17.58], [-5.21, 10.32, 21.18], [-2.52, 12.78, 21.59], [0.0, 0.0, 6.67], [-7.76, 7.76, 6.65], [-7.75, 7.77, 10.31], [-5.18, 5.17, 10.32], [0.0, 0.0, 13.98], [-7.76, 7.76, 13.98], [-7.74, 7.77, 17.59], [0.01, 0.01, 17.59], [-10.2, 5.16, 21.19], [-7.76, 7.8, 21.24], [0.0, 5.18, 6.67], [2.59, 7.76, 6.65], [2.6, 7.77, 10.31], [-5.18, 10.35, 10.32], [0.0, 5.17, 13.98], [2.59, 7.76, 13.98], [2.6, 7.76, 17.68], [0.0, 5.16, 17.59], [-0.01, 5.08, 21.2], [2.73, 7.88, 21.43], [0.0, 10.35, 6.67], [-2.59, 2.59, 6.65], [-2.58, 2.6, 10.31], [5.17, 10.35, 10.32], [0.0, 10.35, 13.98], [-2.59, 2.59, 13.98], [-2.59, 2.58, 17.7], [0.01, 10.35, 17.59], [-0.05, 10.19, 21.2], [-2.82, 2.55, 21.67], [-3.94, 5.63, 33.67], [-5.01, 7.3, 31.79], [-3.94, 5.63, 29.85], [-5.0, 7.29, 27.92], [-3.9, 5.61, 25.98], [-5.01, 7.31, 24.14], [-1.2, 5.02, 33.67], [-2.27, 6.69, 31.79], [-1.21, 5.02, 29.85], [-2.27, 6.69, 27.93], [-1.24, 5.05, 25.97], [-2.22, 6.73, 23.91], [1.53, 4.41, 33.67], [0.47, 6.09, 31.79], [1.53, 4.41, 29.85], [0.47, 6.09, 27.93], [1.55, 4.39, 26.02], [0.5, 6.08, 24.18], [-6.07, 8.98, 33.67], [-7.14, 10.65, 31.79], [-6.07, 8.98, 29.85], [-7.13, 10.66, 27.92], [-6.1, 8.96, 26.02], [-7.13, 10.64, 24.15], [-4.55, 2.89, 33.67], [-5.62, 4.56, 31.79], [-4.55, 2.89, 29.85], [-5.62, 4.56, 27.92], [-4.54, 2.88, 25.97], [-5.65, 4.59, 24.19], [-1.81, 2.28, 33.67], [-2.88, 3.96, 31.79], [-1.82, 2.28, 29.85], [-2.88, 3.95, 27.92], [-1.85, 2.31, 25.98], [-2.89, 4.06, 23.97], [-9.42, 6.85, 33.67], [-0.14, 3.35, 31.79], [-9.42, 6.85, 29.85], [-0.15, 3.35, 27.92], [-9.4, 6.86, 26.02], [-0.13, 3.35, 24.16], [-6.68, 6.24, 33.67], [-7.75, 7.91, 31.79], [-6.68, 6.24, 29.85], [-7.75, 7.91, 27.95], [-6.7, 6.26, 26.02], [-7.75, 7.91, 23.94], [0.01, 10.5, 33.67], [-1.05, 12.17, 31.79], [0.01, 10.5, 29.85], [-1.05, 12.18, 27.92], [0.03, 10.53, 25.98], [-0.99, 12.18, 24.02], [2.75, 9.89, 33.67], [1.69, 11.56, 31.79], [2.75, 9.89, 29.85], [1.69, 11.57, 27.92], [2.74, 9.89, 25.98], [1.7, 11.46, 23.98], [-4.86, 14.45, 33.67], [-0.75, 0.61, 31.79], [-4.86, 14.45, 29.85], [-0.76, 0.61, 27.92], [-4.89, 14.41, 25.97], [-0.72, 0.64, 24.17], [-2.12, 13.85, 33.67], [-8.36, 5.17, 31.79], [-2.12, 13.84, 29.85], [-8.37, 5.16, 27.92], [-2.14, 13.82, 25.99], [-8.36, 5.18, 24.15], [-0.6, 7.76, 33.67], [-1.66, 9.43, 31.79], [-0.6, 7.76, 29.85], [-1.66, 9.44, 27.93], [-0.61, 7.76, 26.02], [-1.67, 9.47, 24.13], [2.14, 7.15, 33.67], [1.08, 8.82, 31.79], [2.14, 7.15, 29.85], [1.08, 8.83, 27.92], [2.17, 7.17, 26.01], [1.01, 8.79, 24.1], [-5.46, 11.72, 33.67], [3.82, 8.22, 31.79], [-5.47, 11.71, 29.85], [3.81, 8.22, 27.93], [-5.45, 11.75, 25.98], [3.81, 8.25, 23.93], [-2.73, 11.11, 33.67], [-3.79, 12.78, 31.79], [-2.73, 11.11, 29.85], [-3.8, 12.78, 27.92], [-2.72, 11.13, 26.0], [-3.87, 12.75, 23.97], [-3.33, 8.37, 33.67], [-4.4, 10.04, 31.79], [-3.34, 8.37, 29.85], [-4.4, 10.04, 27.93], [-3.32, 8.34, 26.02], [-4.4, 10.01, 24.19]], "largest_force_eV_per_A": 0.052}, "run_times": ["structure search with the learned potential PET-MAD and D3 (152 atoms): 164 s on 16 vCPUs (AMD EPYC).", "r²SCAN+rVV10 potentials and edges of a bulk crystal in our DFT code (2 atoms): 3 s on 16 vCPUs (AMD EPYC).", "HSE06 band edges of a bulk crystal in our DFT code (2 atoms): 5 s on 16 vCPUs (AMD EPYC).", "r²SCAN+rVV10 relaxation of a slab in our DFT code, 3 runs (50 to 152 atoms): 32 to 474 s each on 16 vCPUs (AMD EPYC).", "r²SCAN+rVV10 single point of a slab in our DFT code (152 atoms): 304 s on 60 vCPUs (AMD EPYC).", "r²SCAN+rVV10 single point of a slab in our DFT code, 2 runs (50 to 102 atoms): 103 to 163 s each on 16 vCPUs (AMD EPYC, Intel Xeon)."]}